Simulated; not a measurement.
{"series": "Adsorption of the compounds MCl3 on bare monoclinic ZrO₂(-111)", "what_changes": "the central atom M", "about": "These values are gathered from the members' own records, and the series may have further members that aren't given here. A pair of members is compared in the methods that have both. The methods disagree on it if two put it in opposite orders, each by more than any stated margin, and it's otherwise too close to tell if one is within that margin. Signs are counted likewise. A percentage is null where the mean size is within the margin. Agreement between methods doesn't show that they're right.", "quantities": [{"quantity": "adsorption energy, in eV", "methods_and_checks": ["Plane-wave PAW DFT, with one adsorbate in a periodic slab's cell. A learned potential proposed the poses, r²SCAN+rVV10 relaxed the best, and the other functionals took its lowest structure, which they relaxed again on metals and left as it was elsewhere, so another form may be lower in them. Each value is for the lowest structure found in which the adsorbate stays whole, counted from the clean slab and the free adsorbate, and is negative for binding. A member that reacted in every start, or in effect in its lowest structure, is missing. Reactions weren't searched for and no barrier was calculated, so a member with no remark on a lower product may be only metastable too. Members can also differ in their cell, as each one's coverage shows, and unlike surfaces in their slab's thickness and in how fully they're ended."], "members": [{"member": "BCl3", "note": "0.8 per nm²; B bonded to the surface's O at 1.37 Å; its class is unchecked against measurements", "r²SCAN+rVV10": -2.87, "rev-vdW-DF2": -2.53, "RPBE-D3": -2.24, "HSE06-D3": -3.08, "ωB97M-V": -3.01}, {"member": "AlCl3", "note": "0.8 per nm²; Al bonded to the surface's O at 1.74 Å; counted from the monomer, though its vapour can be largely dimers; the search also met a lower product of a reaction, at -3.55 eV in r²SCAN+rVV10; its class is unchecked against measurements", "r²SCAN+rVV10": -3.5, "rev-vdW-DF2": -3.09, "RPBE-D3": -2.88, "HSE06-D3": -3.73, "ωB97M-V": -3.61}, {"member": "PCl3", "note": "0.8 per nm²; Cl bonded to the surface's Zr at 2.68 Å; the search also met a lower product of a reaction, at -3.08 eV in r²SCAN+rVV10; its class is unchecked against measurements", "r²SCAN+rVV10": -1.05, "rev-vdW-DF2": -0.86, "RPBE-D3": -0.59, "HSE06-D3": -1.24, "ωB97M-V": -1.06}, {"member": "GaCl3", "note": "0.8 per nm²; Ga bonded to the surface's O at 1.83 Å; counted from the monomer, though its vapour can be largely dimers; its class is unchecked against measurements", "r²SCAN+rVV10": -2.96, "rev-vdW-DF2": -2.51, "RPBE-D3": -2.26, "HSE06-D3": -3.11, "ωB97M-V": -3.07}, {"member": "InCl3", "note": "0.8 per nm²; In bonded to the surface's O at 2.04 Å; counted from the monomer, though its vapour can be largely dimers; its class is unchecked against measurements", "r²SCAN+rVV10": -2.98, "rev-vdW-DF2": -2.49, "RPBE-D3": -2.24, "HSE06-D3": -3.12, "ωB97M-V": -3.08}], "agreement": {"margin": 0.05, "all methods": {"on_each_member's_sign": {"agree": 5, "disagree": 0}, "on_each_pair's_order": {"agree": 7, "disagree": 0, "too_close_to_tell": 3}}, "rev-vdW-DF2 against r²SCAN+rVV10": {"on_each_member's_sign": {"agree": 5, "disagree": 0}, "on_each_pair's_order": {"agree": 7, "disagree": 0, "too_close_to_tell": 3}, "mean_difference": 0.376, "mean_absolute_difference_as_percent_of_the_mean_size": 14.1, "mean_absolute_difference_in_changes_between_members_as_percent_of_their_mean_size": 14.2}, "RPBE-D3 against r²SCAN+rVV10": {"on_each_member's_sign": {"agree": 5, "disagree": 0}, "on_each_pair's_order": {"agree": 7, "disagree": 0, "too_close_to_tell": 3}, "mean_difference": 0.63, "mean_absolute_difference_as_percent_of_the_mean_size": 23.6, "mean_absolute_difference_in_changes_between_members_as_percent_of_their_mean_size": 12.8}, "HSE06-D3 against r²SCAN+rVV10": {"on_each_member's_sign": {"agree": 5, "disagree": 0}, "on_each_pair's_order": {"agree": 7, "disagree": 0, "too_close_to_tell": 3}, "mean_difference": -0.184, "mean_absolute_difference_as_percent_of_the_mean_size": 6.9, "mean_absolute_difference_in_changes_between_members_as_percent_of_their_mean_size": 4.8}, "ωB97M-V against r²SCAN+rVV10": {"on_each_member's_sign": {"agree": 5, "disagree": 0}, "on_each_pair's_order": {"agree": 9, "disagree": 0, "too_close_to_tell": 1}, "mean_difference": -0.094, "mean_absolute_difference_as_percent_of_the_mean_size": 3.5, "mean_absolute_difference_in_changes_between_members_as_percent_of_their_mean_size": 5.4}}}]}